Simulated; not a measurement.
{"material": "Pmn2₁ Ag₃AsS₄(110) on P-1 HfZrO₄(101) [baddeleyite (-101)]", "family": "junctions of semiconductors and insulators", "design": {"substrate": "HfZrO4", "film": "Ag3AsS4", "fit": 1}, "method": "One abrupt interface between two stoichiometric slabs in vacuum, at 0 K, with the film strained to the substrate. Indices are on the axes of each space group's standard setting. Each crystal was relaxed beforehand in r²SCAN+rVV10 in VASP. The learned potential PET-MAD ranked its faces and endings, and with D3 chose the arrangement, and but for magnetic metals and some other magnets set the film's thinning and inner displacements and each slab's far face, which DFT holds as they are. r²SCAN+rVV10 in our DFT code (PAW, 480 eV, dipole correction) relaxed up to 6 Å on each side of the interface, and the same atoms of each slab alone, for up to three pairs of endings. The values are those of the pair with the highest work of separation less the cost of its two cuts, which is the potential's less what the bare slabs gain in DFT. Band edges are those of the unstrained bulk crystals in HSE06, plus any spin–orbit shift from r²SCAN in VASP, lined up by the atoms' potentials in each slab's middle, and followed to the interface along any field there.", "check_against_measurements": {"summary": "The valence offsets were compared with published measurements on 103 pairs, whatever face was measured, and the conduction offsets on 40, many of them derived from measured gaps. They were 0.91 and 0.93 eV off (root mean square). Half of the valence offsets were within 0.38 eV, but 19 missed by over 1 eV, and the worst by 3.9 eV. Sorted afterwards, those with a face that is said to be made neutral by a partly filled plane, or with a warning of a field, did no better than predicting no change, and those with a gap of over 6 eV were about 1.2 eV off. The work and the dipole are unchecked. About a fifth of the library was added after this comparison: most of its magnets, ordered alloys and semimetals, every crystal of over 24 atoms, and those with Pr, Nd or a noble gas.", "properties": {"valence offset": {"bar": "missed, with a mean error in a change of 0.92 eV, against a bar of 0.35 and 1.76 for predicting no change", "least_change_taken_as_resolved": "0.95 eV"}, "conduction offset": {"bar": "missed, with a mean error in a change of 0.70 eV, against a bar of 0.35 and 1.42 for predicting no change", "least_change_taken_as_resolved": "0.95 eV"}}}, "warnings": ["Under this face, HfZrO₄'s ordered cell has planes with unlike shares of Hf and Zr, where a random alloy's are alike. So its bare levels and the values belong to this ordering and ending, and needn't be the alloy's.", "HfZrO₄ is a small ordered cell, which stands for a crystal whose mixed atoms are usually disordered. Its gap and band edges may differ from a random one's by a few tenths of an eV.", "Nothing tests how far the two crystals would react in time, or whether this interface could be grown. Other faces, endings or oxygen contents can give very different values."], "caution": "Some of these results are doubtful; see the notes after them.", "substrate": {"formula": "HfZrO4", "space_group": "P-1", "lattice_lengths_A": [5.118, 5.194, 5.295], "face": "(101)", "cells_in_the_ending": 1, "outer_planes_before_relaxing": "O, HfO at 0.7 Å, HfO at 1.1 Å, O₂ at 1.9 Å (the cut goes through a plane of O₂, and leaves it partly filled, with O)", "on_the_relaxed_bare_face": "each element's outermost atom lies at a depth of 0.0 Å for O, 1.0 Å for Hf and 2.6 Å for Zr", "hse06_gap_eV": 5.37, "r2scan_rvv10_gap_without_spin_orbit_coupling_eV": 4.29, "spin_orbit_coupling_included": true, "bare_ionisation_energy_eV": 7.6, "bare_electron_affinity_eV": 2.23}, "film": {"formula": "Ag3AsS4", "space_group": "Pmn2_1", "lattice_lengths_A": [7.725, 6.966, 6.558], "face": "(110)", "cells_in_the_ending": 1, "outer_planes_before_relaxing": "AgS, AgS at 0.4 Å, Ag at 0.9 Å, S at 1.4 Å", "on_the_relaxed_bare_face": "each element's outermost atom lies at a depth of 0.0 Å for S, 0.6 Å for Ag and 1.6 Å for As", "note": "The lattice lengths are the unstrained crystal's, and the bare levels the strained film's.", "hse06_gap_eV": 1.59, "r2scan_rvv10_gap_without_spin_orbit_coupling_eV": 0.87, "spin_orbit_coupling_included": true, "bare_ionisation_energy_eV": 6.14, "bare_electron_affinity_eV": 4.56}, "fit": "1 cell of Ag₃AsS₄(110) on 2 of HfZrO₄(101), with [001] along [10-1], in 70.0 Å² and 200 atoms; the film is strained by +2.8% and −0.1% in the plane and −1.4% along its normal", "values": {"valence_offset_eV": 1.63, "conduction_offset_eV": -2.15, "work_of_separation_J_per_m2": 0.62, "shortest_distance_across_A": 2.18, "interface_dipole_eV": 0.18, "alignment": "straddling (type I), with the lower conduction edge in Ag₃AsS₄ and the higher valence edge in Ag₃AsS₄"}, "standard_errors": {}, "definitions": {"valence_offset_eV": "The film's valence edge less the substrate's.", "conduction_offset_eV": "The film's conduction edge less the substrate's.", "work_of_separation_J_per_m2": "The energy to part the interface into two relaxed slabs, with the film still strained.", "shortest_distance_across_A": "The shortest distance between an atom of the substrate and one of the film.", "interface_dipole_eV": "How far joining raises the film's levels against the substrate's, from where a common vacuum level puts them."}, "search": ["the learned potential PET-MAD, with D3's dispersion, relaxed 64 placings of 2 pairs of endings, and has a work of separation of 0.63 J/m² for this one", "HfZrO₄ ends, before relaxing and in one cell of its face, in O, HfO at 0.7 Å, HfO at 1.1 Å, O₂ at 1.9 Å (the cut goes through a plane of O₂, and leaves it partly filled, with O)", "Ag₃AsS₄ ends, before relaxing and in one cell of its face, in AgS, AgS at 0.4 Å, Ag at 0.9 Å, S at 1.4 Å", "HfZrO₄'s indices are on its ordered cell's axes, and its (101) is the (-101) face of its parent baddeleyite"], "other_endings": ["in the same DFT with HfZrO₄ ending in O, ZrO at 0.7 Å, ZrO at 1.1 Å, O₂ at 1.9 Å (the cut goes through a plane of O₂, and leaves it partly filled, with O), which ranks 0.05 J/m² behind: valence offset +1.59 eV, conduction offset −2.19 eV, dipole +0.26 eV and work of separation 0.57 J/m², with a bare ionisation energy of 7.47 eV for HfZrO₄ and Ag–O nearest across (its joined cell's furthest atom, of Ag, moved 0.77 Å)"], "bonding": "shortest distance across 2.18 Å (Ag–O, the film's atom first); contacts within 1.17 times their covalent radii and 0.7 Å of both atoms' shortest: Ag–O 2.9 per nm² at 2.18–2.30 Å, S–Hf 4.3 per nm² at 2.69–2.95 Å", "structure": {"cell_A": [[0.001, 6.738, 0.0], [-10.387, 0.0, 0.0], [0.0, 0.0, 60.48]], "symbols": "O Zr O O Zr O O Hf O O Hf O O Zr O O Zr O O Hf O O Hf O O Zr O O Zr O O Hf O O Hf O O Zr O O Zr O O Hf O O Hf O O Zr O O Zr O O Hf O O Hf O O Zr O O Zr O O Hf O O Hf O O Zr O O Zr O O Hf O O Hf O O Zr O O Zr O O Hf O O Hf O O Zr O O Zr O O Hf O O Hf O O Zr O O Zr O O Hf O O Hf O Ag S S Ag Ag S S As As S S Ag Ag S S Ag Ag S S Ag Ag S S As As S S Ag Ag S S Ag Ag S S Ag Ag S S As As S S Ag Ag S S Ag Ag S S Ag Ag S S As As S S Ag Ag S S Ag Ag S S Ag Ag S S As As S S Ag Ag S S Ag", "substrate_atoms": 120, "positions_from_the_learned_potential_A": [[-0.35, 0.86, 7.51], [-0.12, 5.8, 8.46], [-1.18, 3.84, 8.43], [-3.9, 4.19, 8.65], [-5.04, 2.32, 8.83], [-4.18, 0.34, 9.5], [-1.63, 6.02, 9.69], [-2.38, 4.04, 10.13], [-1.28, 2.04, 10.34], [-3.78, 2.52, 10.67], [-2.75, 0.57, 10.88], [-3.41, 5.34, 11.41], [-0.83, 4.21, 11.6], [-0.17, 2.32, 12.27], [-1.21, 0.32, 12.42], [-3.87, 0.79, 12.67], [-4.93, 5.52, 12.77], [-4.28, 3.59, 13.44], [-1.69, 2.49, 13.63], [-2.34, 0.53, 14.24], [-1.3, 5.29, 14.39], [-3.8, 5.77, 14.65], [-2.76, 3.79, 14.8], [-3.41, 1.84, 15.41], [-0.83, 0.73, 15.6], [-0.18, 5.52, 16.24], [-1.23, 3.54, 16.38], [-3.88, 4.02, 16.63], [-4.94, 2.03, 16.76], [-4.29, 0.09, 17.41], [-1.7, 5.72, 17.6], [-2.35, 3.77, 18.21], [-1.32, 1.78, 18.36], [-3.81, 2.27, 18.62], [-2.78, 0.28, 18.76], [-3.43, 5.07, 19.37], [-0.84, 3.96, 19.57], [-0.19, 2.02, 20.21], [-1.25, 0.03, 20.35], [-3.9, 0.51, 20.59], [-4.95, 5.27, 20.73], [-4.3, 3.32, 21.38], [-1.72, 2.21, 21.57], [-2.38, 0.28, 22.21], [-1.32, 5.03, 22.33], [-3.82, 5.49, 22.59], [-2.79, 3.5, 22.72], [-3.49, 1.6, 23.34], [-0.91, 0.45, 23.62], [-0.18, 5.25, 24.14], [-1.24, 3.3, 24.3], [-3.87, 3.76, 24.62], [-5.0, 1.76, 24.82], [-4.15, 6.54, 25.28], [-1.46, 5.44, 25.69], [-2.43, 3.45, 26.08], [-1.33, 1.62, 26.33], [-3.79, 1.98, 26.52], [-2.71, 0.04, 26.6], [-3.09, 4.82, 27.37], [-5.54, 0.86, 7.51], [-5.31, 5.8, 8.46], [-6.37, 3.84, 8.43], [-9.09, 4.19, 8.65], [-10.24, 2.32, 8.83], [-9.37, 0.34, 9.5], [-6.83, 6.02, 9.69], [-7.58, 4.04, 10.13], [-6.47, 2.04, 10.34], [-8.98, 2.52, 10.67], [-7.94, 0.57, 10.88], [-8.6, 5.34, 11.41], [-6.02, 4.21, 11.6], [-5.36, 2.32, 12.27], [-6.4, 0.32, 12.42], [-9.06, 0.79, 12.67], [-10.12, 5.52, 12.77], [-9.47, 3.59, 13.44], [-6.88, 2.49, 13.63], [-7.53, 0.53, 14.24], [-6.5, 5.29, 14.39], [-8.99, 5.77, 14.65], [-7.96, 3.79, 14.8], [-8.61, 1.84, 15.41], [-6.02, 0.73, 15.6], [-5.37, 5.52, 16.24], [-6.43, 3.54, 16.38], [-9.08, 4.02, 16.63], [-10.13, 2.03, 16.76], [-9.48, 0.09, 17.41], [-6.9, 5.72, 17.6], [-7.55, 3.77, 18.21], [-6.51, 1.78, 18.36], [-9.0, 2.27, 18.62], [-7.97, 0.28, 18.76], [-8.62, 5.07, 19.37], [-6.03, 3.96, 19.57], [-5.39, 2.02, 20.21], [-6.44, 0.03, 20.35], [-9.09, 0.51, 20.59], [-10.14, 5.27, 20.73], [-9.5, 3.32, 21.38], [-6.91, 2.21, 21.57], [-7.57, 0.28, 22.21], [-6.51, 5.01, 22.36], [-9.01, 5.49, 22.56], [-7.98, 3.5, 22.74], [-8.67, 1.6, 23.31], [-6.11, 0.43, 23.64], [-5.4, 5.25, 24.19], [-6.46, 3.3, 24.37], [-9.07, 3.75, 24.61], [-10.16, 1.76, 24.82], [-9.33, 6.56, 25.16], [-6.66, 5.42, 25.78], [-7.69, 3.5, 26.21], [-6.49, 1.51, 26.35], [-8.98, 1.92, 26.54], [-8.01, 6.72, 26.61], [-8.66, 4.92, 27.22], [-2.58, 5.09, 52.35], [-2.08, 0.69, 52.97], [-4.81, 3.96, 52.52], [-4.14, 1.65, 51.94], [-9.09, 5.2, 50.93], [-9.16, 0.7, 51.9], [-0.62, 3.65, 51.61], [-0.76, 1.45, 51.41], [-5.34, 4.67, 50.53], [-5.49, 0.13, 50.48], [-7.3, 3.78, 50.04], [-7.75, 1.25, 49.94], [-1.53, 4.97, 49.57], [-1.38, 0.76, 49.39], [-3.85, 3.94, 49.08], [-3.85, 1.36, 48.91], [-8.2, 4.58, 47.81], [-7.98, 0.46, 47.59], [-0.28, 4.05, 47.5], [-10.21, 1.6, 47.47], [-4.53, 4.95, 46.91], [-4.58, 0.68, 46.5], [-6.6, 3.59, 46.12], [-6.63, 1.39, 46.13], [-0.86, 4.76, 45.5], [-0.87, 0.22, 45.51], [-2.91, 4.05, 45.12], [-2.95, 1.57, 44.72], [-7.68, 4.95, 44.16], [-7.21, 0.69, 44.13], [-9.92, 3.83, 44.03], [-9.68, 1.2, 43.8], [-3.54, 4.58, 42.71], [-3.32, 0.46, 42.49], [-6.01, 4.05, 42.4], [-5.55, 1.6, 42.36], [-10.26, 4.95, 41.81], [-10.3, 0.68, 41.4], [-1.94, 3.59, 41.01], [-1.97, 1.39, 41.03], [-6.59, 4.76, 40.4], [-6.6, 0.22, 40.41], [-8.64, 4.05, 40.01], [-8.68, 1.57, 39.61], [-3.02, 4.95, 39.06], [-2.55, 0.69, 39.03], [-5.26, 3.83, 38.93], [-5.02, 1.2, 38.7], [-9.27, 4.58, 37.61], [-9.05, 0.46, 37.39], [-1.35, 4.05, 37.3], [-0.89, 1.6, 37.26], [-5.6, 4.95, 36.7], [-5.64, 0.68, 36.3], [-7.67, 3.59, 35.91], [-7.7, 1.39, 35.93], [-1.93, 4.76, 35.3], [-1.94, 0.22, 35.31], [-3.98, 4.05, 34.91], [-4.02, 1.57, 34.51], [-8.75, 4.95, 33.96], [-8.28, 0.69, 33.92], [-0.6, 3.83, 33.83], [-0.27, 1.37, 33.89], [-4.78, 4.6, 32.42], [-4.64, 0.46, 32.34], [-7.26, 4.14, 31.96], [-6.88, 1.61, 31.84], [-0.92, 4.79, 31.55], [-1.04, 0.53, 31.59], [-3.04, 3.4, 30.97], [-3.04, 1.22, 31.03], [-7.97, 4.58, 29.9], [-7.68, 0.06, 29.48], [-9.99, 3.86, 29.67], [-9.57, 1.48, 30.19], [-4.37, 4.2, 29.07], [-3.39, 0.03, 29.2], [-6.6, 3.38, 28.66], [-5.44, 1.07, 28.41]], "relaxed_positions_A": [[-0.35, 0.86, 7.51], [-0.12, 5.8, 8.46], [-1.18, 3.84, 8.43], [-3.9, 4.19, 8.65], [-5.04, 2.32, 8.83], [-4.18, 0.34, 9.5], [-1.63, 6.02, 9.69], [-2.38, 4.04, 10.13], [-1.28, 2.04, 10.34], [-3.78, 2.52, 10.67], [-2.75, 0.57, 10.88], [-3.41, 5.34, 11.41], [-0.83, 4.21, 11.6], [-0.17, 2.32, 12.27], [-1.21, 0.32, 12.42], [-3.87, 0.79, 12.67], [-4.93, 5.52, 12.77], [-4.28, 3.59, 13.44], [-1.69, 2.49, 13.63], [-2.34, 0.53, 14.24], [-1.3, 5.29, 14.39], [-3.8, 5.77, 14.65], [-2.76, 3.79, 14.8], [-3.41, 1.84, 15.41], [-0.83, 0.73, 15.6], [-0.18, 5.52, 16.24], [-1.23, 3.54, 16.38], [-3.88, 4.02, 16.63], [-4.94, 2.03, 16.76], [-4.29, 0.09, 17.41], [-1.7, 5.72, 17.6], [-2.35, 3.77, 18.21], [-1.32, 1.78, 18.36], [-3.81, 2.27, 18.62], [-2.78, 0.28, 18.76], [-3.43, 5.07, 19.37], [-0.84, 3.96, 19.57], [-0.19, 2.02, 20.21], [-1.25, 0.03, 20.35], [-3.9, 0.51, 20.59], [-4.95, 5.27, 20.73], [-4.3, 3.32, 21.38], [-1.72, 2.21, 21.57], [-2.37, 0.28, 22.21], [-1.33, 5.02, 22.32], [-3.82, 5.5, 22.59], [-2.79, 3.5, 22.72], [-3.48, 1.59, 23.34], [-0.89, 0.45, 23.6], [-0.18, 5.24, 24.12], [-1.24, 3.29, 24.29], [-3.87, 3.76, 24.61], [-5.0, 1.76, 24.81], [-4.16, 6.52, 25.29], [-1.49, 5.44, 25.64], [-2.42, 3.44, 26.07], [-1.32, 1.6, 26.31], [-3.78, 1.98, 26.52], [-2.7, 0.03, 26.58], [-3.04, 4.83, 27.37], [-5.54, 0.86, 7.51], [-5.31, 5.8, 8.46], [-6.37, 3.84, 8.43], [-9.09, 4.19, 8.65], [-10.24, 2.32, 8.83], [-9.37, 0.34, 9.5], [-6.83, 6.02, 9.69], [-7.58, 4.04, 10.13], [-6.47, 2.04, 10.34], [-8.98, 2.52, 10.67], [-7.94, 0.57, 10.88], [-8.6, 5.34, 11.41], [-6.02, 4.21, 11.6], [-5.36, 2.32, 12.27], [-6.4, 0.32, 12.42], [-9.06, 0.79, 12.67], [-10.12, 5.52, 12.77], [-9.47, 3.59, 13.44], [-6.88, 2.49, 13.63], [-7.53, 0.53, 14.24], [-6.5, 5.29, 14.39], [-8.99, 5.77, 14.65], [-7.96, 3.79, 14.8], [-8.61, 1.84, 15.41], [-6.02, 0.73, 15.6], [-5.37, 5.52, 16.24], [-6.43, 3.54, 16.38], [-9.08, 4.02, 16.63], [-10.13, 2.03, 16.76], [-9.48, 0.09, 17.41], [-6.9, 5.72, 17.6], [-7.55, 3.77, 18.21], [-6.51, 1.78, 18.36], [-9.0, 2.27, 18.62], [-7.97, 0.28, 18.76], [-8.62, 5.07, 19.37], [-6.03, 3.96, 19.57], [-5.39, 2.02, 20.21], [-6.44, 0.03, 20.35], [-9.09, 0.51, 20.59], [-10.14, 5.27, 20.73], [-9.5, 3.32, 21.38], [-6.91, 2.21, 21.57], [-7.57, 0.27, 22.2], [-6.51, 5.01, 22.35], [-9.0, 5.49, 22.57], [-7.98, 3.49, 22.74], [-8.66, 1.59, 23.31], [-6.11, 0.42, 23.65], [-5.4, 5.24, 24.19], [-6.45, 3.29, 24.37], [-9.08, 3.74, 24.61], [-10.15, 1.75, 24.8], [-9.33, 6.54, 25.16], [-6.66, 5.41, 25.78], [-7.69, 3.49, 26.22], [-6.49, 1.51, 26.36], [-8.98, 1.92, 26.53], [-8.01, 6.71, 26.6], [-8.63, 4.93, 27.25], [-2.57, 5.1, 52.33], [-2.07, 0.71, 52.95], [-4.8, 3.98, 52.5], [-4.13, 1.66, 51.93], [-9.08, 5.22, 50.91], [-9.14, 0.72, 51.88], [-0.61, 3.66, 51.59], [-0.74, 1.46, 51.4], [-5.33, 4.69, 50.51], [-5.48, 0.14, 50.47], [-7.29, 3.79, 50.02], [-7.74, 1.26, 49.92], [-1.52, 4.98, 49.55], [-1.37, 0.77, 49.38], [-3.84, 3.95, 49.06], [-3.84, 1.38, 48.89], [-8.19, 4.59, 47.8], [-7.97, 0.47, 47.57], [-0.27, 4.07, 47.49], [-10.2, 1.61, 47.45], [-4.52, 4.97, 46.89], [-4.56, 0.7, 46.49], [-6.59, 3.6, 46.1], [-6.62, 1.41, 46.11], [-0.85, 4.78, 45.48], [-0.86, 0.23, 45.49], [-2.9, 4.07, 45.1], [-2.94, 1.59, 44.7], [-7.67, 4.96, 44.14], [-7.2, 0.7, 44.11], [-9.91, 3.84, 44.01], [-9.67, 1.22, 43.79], [-3.53, 4.59, 42.69], [-3.31, 0.47, 42.47], [-5.99, 4.07, 42.38], [-5.54, 1.61, 42.35], [-10.25, 4.97, 41.79], [-10.29, 0.7, 41.39], [-1.93, 3.6, 41.0], [-1.96, 1.41, 41.01], [-6.58, 4.78, 40.38], [-6.58, 0.23, 40.39], [-8.63, 4.07, 40.0], [-8.67, 1.59, 39.6], [-3.01, 4.96, 39.04], [-2.54, 0.7, 39.01], [-5.25, 3.84, 38.91], [-5.01, 1.22, 38.68], [-9.26, 4.59, 37.59], [-9.03, 0.47, 37.37], [-1.34, 4.07, 37.28], [-0.88, 1.61, 37.25], [-5.59, 4.97, 36.69], [-5.63, 0.7, 36.29], [-7.66, 3.6, 35.9], [-7.69, 1.41, 35.91], [-1.92, 4.78, 35.28], [-1.93, 0.23, 35.29], [-3.97, 4.07, 34.9], [-4.01, 1.59, 34.5], [-8.74, 4.96, 33.94], [-8.27, 0.7, 33.91], [-0.59, 3.84, 33.81], [-0.27, 1.38, 33.85], [-4.68, 4.67, 32.45], [-4.66, 0.52, 32.33], [-7.22, 4.14, 31.99], [-6.94, 1.6, 31.75], [-1.17, 4.81, 31.57], [-1.08, 0.56, 31.58], [-3.17, 3.44, 30.76], [-3.08, 1.28, 31.0], [-8.01, 4.58, 29.95], [-7.71, 0.06, 29.53], [-10.05, 3.9, 29.76], [-9.62, 1.49, 30.15], [-4.63, 4.39, 28.8], [-3.39, 0.0, 29.22], [-6.71, 3.27, 28.72], [-5.4, 1.04, 28.34]], "largest_force_eV_per_A": 0.073}, "notes_on_the_results": {"warnings": ["HfZrO₄'s bare levels, and so the dipole, are those of its partly filled plane, and may be far from a real surface's. So may the line-up, where the crystals hardly bond."]}, "run_times": ["structure search with the learned potential PET-MAD and D3 (200 atoms): 676 s on 16 vCPUs (AMD EPYC).", "r²SCAN+rVV10 potentials and edges of a bulk crystal in our DFT code, 2 runs (12 to 16 atoms): 6 to 13 s each on 16 vCPUs (AMD EPYC).", "HSE06 band edges of a bulk crystal in our DFT code, 2 runs (12 to 16 atoms): 9 to 12 s each on 16 vCPUs (AMD EPYC, Intel Xeon).", "r²SCAN+rVV10 relaxation of a slab in our DFT code, 5 runs (80 to 200 atoms): 145 to 1,585 s each on 16 vCPUs (AMD EPYC, Intel Xeon).", "r²SCAN+rVV10 single point of a slab in our DFT code, 5 runs (80 to 200 atoms): 47 to 444 s each on 16 vCPUs (AMD EPYC)."]}